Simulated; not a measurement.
{"film": "amorphous In₂O₃", "defect": "a doubly ionised oxygen vacancy", "series": "Oxygen vacancies in whole cells of amorphous In–Ga–Zn oxides, from film to film", "method": "Plane-wave PAW DFT in our DFT code, at the one k-point (¼, ¼, ¼) and at the film's own fixed lattice. r²SCAN found the structures, with the middle of a smooth cutoff at 330 eV in the searches and then at 540 eV. HSE06, DD-PBE0 and HISS are single points at those structures, at 510 eV. DD-PBE0 has 1/ε∞ = 0.243 of exact exchange, by the film's calculated ε∞, and HISS is a double range-separated hybrid. An even number of electrons was relaxed without spin, and then tested for a lower magnetic state in r²SCAN, but not in the hybrids. \"HSE06, relaxed\" has each structure converged again in HSE06. The search alone was at the k-point (½, ½, ½). A site is named by the metals about its O in the perfect film. A vacancy's site is the O's place that is left over when all O are matched to those by the least movement. The vacancy was relaxed at every O, and again with each near O halfway into it. Further starts came from a learned potential, which relaxed nine hard shakes at every O, and annealed the 16 lowest sites for 16 ps at up to 900 K. The neutral vacancy was relaxed at every O and about the lowest ionised forms, with metals drawn together, but had no anneal of its own, which may raise the level. A neutral form counts only if it keeps its electrons, though one that gives them to the conduction band may lie lower. A minimum or a hop wasn't kept if its atoms that move over 0.5 Å (16 or more, for a neutral form) form a chain across the cell, and so join their own images. A glass can relax for good when it's disturbed. So at low or limiting minima the defect was undone and the film relaxed, and any gain of over 0.05 eV was added back there, and at each minimum that is nearer to that film than to the first. That test can miss a gain, so a low site may still owe some of its depth to one. It can also find a gain that a form hadn't taken, which puts that form too high. A vacancy's O was put back in its own place and in other holes, 24 of them for the lowest sites. Hops between those minima were then tried in rounds, the likeliest to carry the flow first, by nudged elastic bands, and each saddle was converged and relaxed down both sides. It gets the lesser of their gains, and lies no lower than either. A converged elastic band also joins its own ends, at its top, and a low one that failed to was run longer, with twice the images. A band can step over a narrow saddle or a gain, or pass through a minimum or a hop that spans the cell, and so may join its ends too low. A minimum's chain across the cell was counted from the first film. But once the search had ended, up to two refused minima of charge +2 were tested further, if they lay over 0.05 eV under the lowest and had no chain as counted from a film that had relaxed for good. Each was kept if it stayed that low after more tests for a gain, and also after allowing for its change against plain vacancies in a cell four times as large. A gain that those tests found was also added back at any kept minimum that is nearer to its film than to every earlier one. The long-range barrier is the top of the lowest way that was found from a site to its own periodic image, over the cell's lowest site, without the zero-point energy. The diffusivity D is that of one defect in equilibrium on the whole periodic network, as the mean of three axes. The search aims at the lowest way in any direction, so D is often that of one channel, which repeats from cell to cell. Rates are from harmonic transition-state theory with quantum modes and no thermal expansion, times Skodje and Truhlar's tunnelling factor for a parabolic barrier. A prefactor is one saddle's rate divided by exp(−barrier/kT), so it includes the zero-point energy, which the barrier leaves out. Every method's rate has r²SCAN's prefactor, in which any other mode within 15 cm⁻¹ of zero counts as 15. The modes are the whole cell's, at the search's settings. A site's share of the time includes its vibrations' free energy, and a rate from the lowest site counts only for that site's share. Only the sites and saddles that matter most were converged at 540 eV, and have their own hybrids and modes. The rest keep the search's energies, moved as those moved on average, though a hybrid can reorder them by a few tenths of an eV. A linear fit of ours, of the hybrids' energies to interatomic distances, then picked any further minima of charge +2 that a hybrid might put under the lowest, and up to three of those were converged too. One was passed over if it lay in another relaxed film, or if its own or a neighbour's undoing showed a gain in r²SCAN, or by that fit one of over half its depth in a hybrid. No value is the fit's. It also picked saddles to converge, where their assumed heights made a hybrid's way across seem too low or too high. A step's free energy is never taken as lower than that of either end. Where unconverged minima more than halved D in that way, the weightiest were converged too. A missed hop would make D too low, and a missed deeper site too high. A real film also has rarer and deeper sites than one cell, and other defects that trap, so fewer defects should move more slowly there. A formation energy has the Fermi level at the same method's conduction edge, with the atoms at rest, counts O from ½O₂ and H from ½H₂, and has Kumagai and Oba's correction for a charge's images, as the mean over the cell's converged structures at that charge. The level is the Fermi level at which the lowest forms that were found at the two charges tie, wherever they lie in the cell. It's counted from that edge, so one in the gap is negative. D is the vacancy's, as the net flow of O that it carries, and not a tracer's. D at the edge is for the Fermi level at the conduction edge, if the ionised vacancy freely becomes the cell's lowest neutral one, which is assumed not to move. That one's hops would raise it, and a lower neutral form would lower it. It leaves out the charge +1, and the change in vibrations between those two. In, Ga and Zn count as bonded to O within 2.65, 2.35 and 2.5 Å, and to H within 2.45, 2.2 and 2.25. A bond to O is broken or made if it passes that by 0.15 Å on both sides.", "film's_making": "The film is modelled by 7 cubic, periodic and stoichiometric cells of 180 atoms, with no surface and no hydrogen of their own. A learned potential cooled each from a melt, at 30 K/ps from 1,900 to 700 K, at no pressure. Most compositions were cooled more slowly, but those like this one then tend to crystallise. 5 more of this film's cells were dropped for beginning to crystallise. r²SCAN relaxed the cells to zero pressure, though a cube keeps a shear stress of about 1 GPa, and aged them: it put a vacancy (neutral, and +2) or a proton at each O, or a hydride beside each metal atom, relaxed, undid that and relaxed again, and kept any form that was over 0.04 eV lower with no O–O or metal–metal bond. A wider search can still find lower ones. A sputtered or ALD film isn't made so, and its structure may differ.", "known_errors": "An ionised vacancy's change fills much of so small a cell, so one cell's figures are rough. In six cells of different compositions, r²SCAN's search went on with more starts at every O, about 65% more hops and a longer anneal at 1,000 K. That found a lower way across in three, by 0.10 to 0.32 eV, and moved the barrier by 0.13 eV (root mean square; 9%) and D at 300 °C by 0.9 of a decade. In 12 cells the lowest site and the two weightiest saddles were converged again in a cell eight times as large, in r²SCAN at the lower cutoff and with no new search. The heights of 19 saddles moved by 0.27 eV (root mean square; 19% of the mean barrier), and by up to 0.8, while 5 didn't converge. None of those cells was of lowered density. A minimum that is nearer to several relaxed films than to the first takes the greatest of their gains, which may be too much. At the search's own sites every method takes r²SCAN's gain, which the lowest has in about a third of the cells. Some of a site's depth in a hybrid may be a gain of the film's that r²SCAN lacks. The remaining tests were of single hops in such films. At the full cutoff and with opposite finite differences, 12 hops' r²SCAN prefactors moved by 0.08 of a decade (root mean square; 20%), but the harmonic approximation itself wasn't tested. At the same structures, 31 r²SCAN barriers differed in VASP by 0.05 eV (root mean square; 6%). Against the RPA at the same structures, 36 barriers of defects with H were on average 12% lower in r²SCAN, and 7 to 8% in HSE06 and DD-PBE0, while HISS's scattered by 12%. For 24 of bare vacancies, the root mean square difference was 5% in HSE06 and DD-PBE0, 10% in r²SCAN and 14% in HISS.", "lab_check": "We found no measured barrier or rate that is known to be this defect's, so these values are unchecked. Models of films' anneals and transistors' drift that were built on like calculations have missed their tests against measurements.", "cell": {"name": "cell 2", "atoms": "In72 O108", "side_Å": 13.55, "film's_density_g/cm³": 6.77, "defects_per_cm³": "4e+20"}, "search": "746 relaxations and 630 tried hops gave 504 minima and 275 saddles that were kept. Of those, 8 sites and 5 tops were converged at 540 eV and kept, which in r²SCAN at 300 °C have 99% of the defect's time and 68% of the resistance. The main ones are given.", "lowest_sites": [{"site": "O 158 (In3)", "film's_change": {"furthest_move": "In by 1.66 Å", "move_over_0.5_Å": "6 In and 12 O", "bonds_broken": "6 In–O", "bonds_made": "11 In–O"}, "over_the_lowest_eV": {"r²SCAN": 0.0, "HSE06": 0.0, "DD-PBE0": 0.0, "HISS": 0.0, "HSE06, relaxed": 0.0}, "share_of_the_defect's_time_in_r²SCAN": {"100 °C": "100%", "400 °C": "84%"}, "notes": ["The site and the change that are given are counted from the first film, by which this form spans the cell. It lies nearer to a film that has itself relaxed, in which it's the vacancy of an O on In4, 6.9 Å from that site, and moves 3 atoms by over 0.5 Å. It was kept after the search had ended, so no hop from it or neutral form about it was tried, and the barrier and D take the search's way across, which wasn't sought in its own film.", "In r²SCAN at the search's settings it lies 0.26 eV (19% of the long-range barrier) under the lowest site that the search kept. Relaxed again in a cell four times as large, where its form may change, it rises by 0.03 eV (2%) against plain vacancies, which isn't included.", "Its own film has gained 0.67 eV in the search's r²SCAN, and at the higher cutoffs 0.67 eV in r²SCAN, 0.47 eV in HSE06, 0.49 eV in DD-PBE0 and 0.25 eV in HISS. Each method had its own gain added back, with HSE06's for relaxed HSE06. For D that gain is a free energy, with both films' vibrations, and is never under zero. The search's own sites lack those corrections, so their shares of the time don't quite compare, and for D at the edge the neutral form has the vibrations of the lowest of them."]}, {"site": "O 74 (In4)", "film's_change": {"furthest_move": "In by 1.76 Å", "move_over_0.5_Å": "6 In and 8 O", "bonds_broken": "9 In–O", "bonds_made": "9 In–O"}, "over_the_lowest_eV": {"r²SCAN": 0.25, "HSE06": 0.35, "DD-PBE0": 0.35, "HISS": 0.49, "HSE06, relaxed": 0.32}, "share_of_the_defect's_time_in_r²SCAN": {"100 °C": "0%", "400 °C": "3%"}}], "lowest_way_across_in_r²SCAN": {"steps": 6, "sites": "O 92 (In4), O 88 (In4), O 122 (In3), O 114 (In4), O 92 (In4)"}, "limiting_steps": [{"step": "O moves into the vacancy", "top": "a saddle", "sites": ["In4", "In4"], "O_moves_Å": 2.08, "film's_change": {"furthest_move": "O by 2.08 Å", "move_over_0.5_Å": "2 O", "bonds_broken": "2 In–O", "bonds_made": "2 In–O"}, "moving_O's_metals": "In at 1.98 Å (6 O), In at 1.99 Å (5 O), In at 2.59 Å (6 O)", "atoms_within_3.5_Å_of_the_moving_O_xyz": "O 0.00 0.00 0.00; In -1.60 -0.18 -1.14; In 0.17 0.80 1.82; O 1.96 1.61 0.44; In 1.08 1.68 -1.66; O 1.75 -0.39 -1.96; O -1.62 -0.03 2.57; O -2.81 -1.14 0.35; O -0.81 1.29 -2.70; In 3.05 -0.04 0.65; In -1.63 -2.05 1.89; O -2.71 1.84 -0.13; O -1.20 -1.58 -2.73; O -0.65 -3.27 0.56; O 1.45 0.01 3.16", "imaginary_wavenumber_cm⁻¹": 125, "over_the_lowest_site_eV": {"r²SCAN": 1.35, "HSE06": 1.25, "DD-PBE0": 1.26, "HISS": 1.25, "HSE06, relaxed": 1.23}, "prefactor_from_r²SCAN's_lowest_site_THz": {"100 °C": 4.5, "200 °C": 5.1, "300 °C": 5.5, "400 °C": 5.7}, "share_of_the_network's_resistance_in_r²SCAN": {"100 °C": "85%", "400 °C": "54%"}, "sets_the_barrier_in": ["r²SCAN"]}, {"step": "the film rearranges about the defect", "top": "a saddle", "sites": ["In4"], "O_moves_Å": 0.95, "film's_change": {"furthest_move": "O by 1.16 Å", "move_over_0.5_Å": "2 O and 1 In", "bonds_broken": "3 In–O", "bonds_made": "3 In–O"}, "moving_O's_metals": "In at 2.00 Å (5 O), In at 2.11 Å (6 O), In at 2.64 Å (6 O)", "atoms_within_3.5_Å_of_the_moving_O_xyz": "O 0.00 0.00 0.00; In 1.56 -0.83 0.93; In 0.85 0.49 -1.87; In -0.62 -2.48 -0.67; O 0.19 -1.56 -2.28; O 2.87 0.16 -0.54; O 0.42 -2.73 1.14; O -1.06 0.93 -2.68; O -3.11 0.69 1.18; O 2.29 2.19 1.25; O -2.67 -2.01 -0.89", "imaginary_wavenumber_cm⁻¹": 95, "over_the_lowest_site_eV": {"r²SCAN": 1.54, "HSE06": 1.63, "DD-PBE0": 1.63, "HISS": 1.81, "HSE06, relaxed": 1.61}, "prefactor_from_r²SCAN's_lowest_site_THz": {"100 °C": 16.0, "200 °C": 15.0, "300 °C": 15.0, "400 °C": 15.0}, "share_of_the_network's_resistance_in_r²SCAN": {"100 °C": "1%", "400 °C": "4%"}}, {"step": "O moves into the vacancy", "top": "a saddle", "sites": ["In4", "In4"], "O_moves_Å": 1.24, "film's_change": {"furthest_move": "O by 1.70 Å", "move_over_0.5_Å": "6 O", "bonds_broken": "4 In–O", "bonds_made": "6 In–O"}, "moving_O's_metals": "In at 2.10 Å (5 O), In at 2.13 Å (6 O), In at 2.27 Å (6 O), In at 2.40 Å (6 O)", "atoms_within_3.5_Å_of_the_moving_O_xyz": "O 0.00 0.00 0.00; In 0.92 1.84 0.45; In -1.13 -0.99 1.50; In 0.88 -1.78 -1.10; In -1.50 0.68 -1.75; O 0.00 2.29 -1.42; O -0.50 -2.78 0.25; O -1.06 -1.41 -2.23; In 2.38 -0.83 1.67; O 0.63 -1.62 2.57; O 1.54 -0.25 -2.79; O -1.29 0.66 2.86; O 2.25 -2.45 0.38; O 2.37 1.21 2.05; O -2.95 -1.53 0.63; O 2.69 2.05 -0.70", "imaginary_wavenumber_cm⁻¹": 40, "over_the_lowest_site_eV": {"r²SCAN": 1.27, "HSE06": 1.35, "DD-PBE0": 1.35, "HISS": 1.52, "HSE06, relaxed": 1.34}, "prefactor_from_r²SCAN's_lowest_site_THz": {"100 °C": 42.0, "200 °C": 40.0, "300 °C": 39.0, "400 °C": 38.0}, "share_of_the_network's_resistance_in_r²SCAN": {"100 °C": "0%", "400 °C": "1%"}, "sets_the_barrier_in": ["HISS"]}, {"step": "O moves into the vacancy", "top": "a saddle", "sites": ["In4", "In4"], "O_moves_Å": 2.05, "film's_change": {"furthest_move": "O by 2.05 Å", "move_over_0.5_Å": "5 O", "bonds_broken": "1 In–O", "bonds_made": "3 In–O"}, "moving_O's_metals": "In at 2.04 Å (4 O), In at 2.12 Å (6 O), In at 2.52 Å (5 O), In at 2.53 Å (5 O)", "atoms_within_3.5_Å_of_the_moving_O_xyz": "O 0.00 0.00 0.00; In -0.25 2.01 -0.30; In 1.34 -1.16 -1.16; In 1.04 -0.08 2.29; In -1.93 -1.26 -1.05; O 2.36 -0.93 0.94; O -0.30 -2.56 -0.92; O -1.95 2.10 0.81; O -0.19 -1.81 2.48; O -2.58 0.58 -1.70; O 0.45 2.30 -2.18; O -2.82 -1.66 0.79; O 2.93 0.13 -1.74; In -0.12 -3.33 0.96", "imaginary_wavenumber_cm⁻¹": 70, "over_the_lowest_site_eV": {"r²SCAN": 1.23, "HSE06": 1.34, "DD-PBE0": 1.34, "HISS": 1.57, "HSE06, relaxed": 1.32}, "prefactor_from_r²SCAN's_lowest_site_THz": {"100 °C": 81.0, "200 °C": 75.0, "300 °C": 72.0, "400 °C": 70.0}, "share_of_the_network's_resistance_in_r²SCAN": {"100 °C": "0%", "400 °C": "0%"}, "sets_the_barrier_in": ["HSE06", "DD-PBE0", "HSE06, relaxed"]}], "long-range_barrier_eV": {"r²SCAN": 1.35, "HSE06": 1.34, "DD-PBE0": 1.34, "HISS": 1.52, "HSE06, relaxed": 1.31}, "its_range_across_methods": {"eV": 0.21, "percent_of_their_mean": 15}, "that_barrier_plus_the_lowest_site's_formation_energy_eV": {"r²SCAN": 2.05, "HSE06": 2.01, "DD-PBE0": 2.58, "HISS": 3.15, "HSE06, relaxed": 2.05}, "plainly_relaxed_vacancies_over_the_lowest_site_in_r²SCAN_eV": {"least": 0.35, "median": 1.49}, "level_(+2/0)_between_the_lowest_forms,_from_the_conduction_edge_eV": {"r²SCAN": 0.86, "HSE06": 0.78, "DD-PBE0": 0.5, "HISS": 0.54, "HSE06, relaxed": 0.74}, "diffusivity": {"100 °C": {"log10_of_D_in_cm²/s": {"r²SCAN": -19.7, "HSE06": -18.5, "DD-PBE0": -18.5, "HISS": -21.0, "HSE06, relaxed": -18.2}, "range_in_decades": 2.8, "log10_of_D_at_the_edge": "the same"}, "200 °C": {"log10_of_D_in_cm²/s": {"r²SCAN": -15.8, "HSE06": -14.7, "DD-PBE0": -14.8, "HISS": -16.6, "HSE06, relaxed": -14.5}, "range_in_decades": 2.1, "log10_of_D_at_the_edge": "the same"}, "300 °C": {"log10_of_D_in_cm²/s": {"r²SCAN": -13.2, "HSE06": -12.2, "DD-PBE0": -12.3, "HISS": -13.8, "HSE06, relaxed": -12.1}, "range_in_decades": 1.7, "log10_of_D_at_the_edge": "the same"}, "400 °C": {"log10_of_D_in_cm²/s": {"r²SCAN": -11.4, "HSE06": -10.5, "DD-PBE0": -10.6, "HISS": -11.8, "HSE06, relaxed": -10.4}, "range_in_decades": 1.4, "log10_of_D_at_the_edge": "the same"}}, "Arrhenius_fit_of_D": {"activation_energy_eV": {"r²SCAN": 1.38, "HSE06": 1.33, "DD-PBE0": 1.32, "HISS": 1.53, "HSE06, relaxed": 1.3}, "log10_of_D0_in_cm²/s": {"r²SCAN": -1.0, "HSE06": -0.6, "DD-PBE0": -0.7, "HISS": -0.4, "HSE06, relaxed": -0.6}}, "notes": ["The defect was undone at 49 minima of charge +2, and gains of up to 0.89 eV were added back at 32 of all 504. Without that, r²SCAN's barrier in the search would be 1.98 eV and not 1.35.", "In the search's r²SCAN a refused minimum lay 0.30 eV (23% of the long-range barrier) under the lowest site, in a film that had relaxed for good, with the gain that was then known added back. It wasn't kept, as its own or a neighbouring minimum's test found a still lower film, though it may not have taken all that gain.", "In r²SCAN the level rests on a shallow neutral vacancy, whose electrons the band would probably take in a larger cell."], "run_times": ["rough r²SCAN relaxations of a search, in our DFT code, 241 runs (180 atoms): 50 to 2,334 s each on 4 vCPUs (AMD EPYC, Intel Xeon).", "rough r²SCAN searches for saddles, from guesses or nudged elastic bands, with their descents, in our DFT code, 240 runs (179 atoms): 453 to 5,948 s each on 4 vCPUs (AMD EPYC, Intel Xeon).", "rough r²SCAN nudged elastic bands with twice the images, and their saddles and descents, in our DFT code, 5 runs (179 atoms): 783 to 1,479 s each on 8 vCPUs (AMD EPYC, Intel Xeon).", "rough r²SCAN relaxations of a search, in our DFT code, 48 runs (180 atoms): 52 to 926 s each on 8 vCPUs (AMD EPYC, Intel Xeon).", "rough r²SCAN relaxations in a cell four times as large, in our DFT code, 6 runs (719 to 720 atoms): 188 to 492 s each on 16 vCPUs (AMD EPYC, Intel Xeon).", "r²SCAN relaxation and single point, in our DFT code, 9 runs (179 to 180 atoms): 193 to 756 s each on 8 vCPUs (AMD EPYC, Intel Xeon).", "single points in HSE06, DD-PBE0, HISS, with the search for lower states, in our DFT code, 14 runs (179 to 180 atoms): 38 to 71 s each on one H100.", "HSE06 relaxation and single point, in our DFT code, 8 runs (179 atoms): 21 to 27 s each on one H100.", "the whole cell's rough r²SCAN force constants, by finite differences, in our DFT code, 15 runs (179 to 180 atoms): 144 to 197 s each on one H100.", "r²SCAN saddle search and single point, in our DFT code, 5 runs (179 atoms): 239 to 1,559 s each on 8 vCPUs (AMD EPYC, Intel Xeon).", "HSE06 saddle search and single point, in our DFT code, 5 runs (179 atoms): 32 to 72 s each on one H100.", "the molecule O₂ in each method, in our DFT code (2 atoms): 53 s on one H200."]}